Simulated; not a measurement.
{"series": "The size of Cr on a site of Ga in crystals with a gap, at the charge -1", "what_changes": "the host", "about": "These values are gathered from the members' own records, and the series may have further members that aren't given here. A pair of members is compared in the methods that have both. The methods disagree on it if two put it in opposite orders, each by more than any stated margin, and it's otherwise too close to tell if one is within that margin. Signs are counted likewise. A percentage is null where the mean size is within the margin. Agreement between methods doesn't show that they're right.", "quantities": [{"quantity": "the relaxation volume with the Fermi level tied to the valence band's edge, in Å³", "methods_and_checks": ["Plane-wave PAW DFT, from supercells' stresses, with each method on its own lattice. Against measurements, and as a share of their mean size, HSE06 missed the volumes of 12 dopants in Si, Ge, GaAs and diamond by 20% on average, the pressure shifts of 16 levels in Si, Ge, GaAs and InP by 19%, and the traceless dipoles of 6 defects in Si and diamond by 26%, with every clear sign right. Most of those levels' shifts are largely the band's own. No other host was checked, and so no oxide or nitride."], "members": [{"member": "In0.5Ga0.5As ordered in (001) planes", "HSE06": 2.8, "DD-r²SCAN": 2.6, "r²SCAN": 1.7}, {"member": "wurtzite GaN", "HSE06": 4.3, "DD-r²SCAN": 4.5, "HSEsol": 4.0}, {"member": "zinc-blende GaAs", "HSE06": 3.8, "DD-r²SCAN": 3.5, "r²SCAN": 2.7}, {"member": "zinc-blende GaP", "HSE06": 2.9, "DD-r²SCAN": 2.8, "r²SCAN": 1.6}, {"member": "zinc-blende GaSb", "HSE06": 3.8, "DD-r²SCAN": 3.2, "r²SCAN": 2.5}], "agreement": {"margin": 0.7, "all methods": {"on_each_member's_sign": {"agree": 5, "disagree": 0}, "on_each_pair's_order": {"agree": 3, "disagree": 0, "too_close_to_tell": 7}}, "DD-r²SCAN against HSE06": {"on_each_member's_sign": {"agree": 5, "disagree": 0}, "on_each_pair's_order": {"agree": 3, "disagree": 0, "too_close_to_tell": 7}, "mean_difference": -0.2, "mean_absolute_difference_as_percent_of_the_mean_size": 8.0, "mean_absolute_difference_in_changes_between_members_as_percent_of_their_mean_size": 46.2}, "r²SCAN against HSE06": {"on_each_member's_sign": {"agree": 4, "disagree": 0}, "on_each_pair's_order": {"agree": 4, "disagree": 0, "too_close_to_tell": 2}, "mean_difference": -1.2, "mean_absolute_difference_as_percent_of_the_mean_size": 36.1, "mean_absolute_difference_in_changes_between_members_as_percent_of_their_mean_size": null}}}]}